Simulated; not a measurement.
{"series": "Selective deposition: RuO₄ [ruthenium tetroxide] on a layer of Hacac [acetylacetone (enol)] on each surface", "what_changes": "the surface", "about": "These values are gathered from the members' own records, and the series may have further members that aren't given here. A pair of members is compared in the methods that have both. The methods disagree on it if two put it in opposite orders, each by more than any stated margin, and it's otherwise too close to tell if one is within that margin. Signs are counted likewise. A percentage is null where the mean size is within the margin. Agreement between methods doesn't show that they're right.", "quantities": [{"quantity": "the whole precursor's adsorption energy on the full layer, in eV", "methods_and_checks": ["Plane-wave PAW DFT on slabs in the DFT code. Learned potentials proposed the structures, r²SCAN+rVV10 converged them, and any other method is a single point on those. Energies have no zero-point terms. Each member has the fastest of its searched reactions, by transition-state theory at 250 °C and 10 Pa, so the sort can change along the series. A product can fall back until its by-product leaves, or until a further step uses it up, which is assumed to take a second. An H atom that splits off an arriving molecule on a metal is assumed not to return. The layer is one packing in a small periodic cell, on an ideal slab, and a missing molecule repeats in every cell. A real layer has a range of gaps, and boundaries and dirt, and can spread aside to make room. A co-reactant can also change it, as by hydrolysing a silane's remaining ligands. So these numbers don't say whether a real film grows. No barrier in a layer has been checked against a measurement. Forty cases on layers were searched again, from another seed and with twice the effort. In r²SCAN+rVV10, 76 bound states moved by 0.06 eV on average (5% of the binding), and three were lower by 0.2 to 0.9 eV. 126 reactions' tops moved by 0.15 eV (13% of their mean distance from the gas's level): 12 were lower by 0.2 to 1.3 eV, and 14 higher by 0.2 to 1.0. So the fastest rate at 250 °C moved over a hundredfold on 17 of 75 faces. Both searches share their potentials and their rules for sites, and can miss the same path. These are calculated steps on ideal slabs, and no forecast of whether or where a film grows, even where the methods agree. A rule that we built on such steps called 22 of 50 published cases of selective deposition rightly (44%), where always saying “no selectivity” gets 25."], "members": [{"member": "amorphous Si₃N₄ with 4.3 NH₂ and 4.3 NH per nm²", "r²SCAN+rVV10": -0.49, "rev-vdW-DF2": -0.4, "optB88-vdW": -0.56, "HSE06-D3(BJ)": -0.4}, {"member": "bare Cu(111)", "r²SCAN+rVV10": -4.05, "rev-vdW-DF2": -2.95, "optB88-vdW": -3.15}, {"member": "bare Ru(0001)", "r²SCAN+rVV10": -1.94, "rev-vdW-DF2": -1.41, "optB88-vdW": -1.56}]}, {"quantity": "the energy of the fastest reaction's top on the full layer, from the reactants, in eV", "methods_and_checks": ["Plane-wave PAW DFT on slabs in the DFT code. Learned potentials proposed the structures, r²SCAN+rVV10 converged them, and any other method is a single point on those. Energies have no zero-point terms. Each member has the fastest of its searched reactions, by transition-state theory at 250 °C and 10 Pa, so the sort can change along the series. A product can fall back until its by-product leaves, or until a further step uses it up, which is assumed to take a second. An H atom that splits off an arriving molecule on a metal is assumed not to return. The layer is one packing in a small periodic cell, on an ideal slab, and a missing molecule repeats in every cell. A real layer has a range of gaps, and boundaries and dirt, and can spread aside to make room. A co-reactant can also change it, as by hydrolysing a silane's remaining ligands. So these numbers don't say whether a real film grows. No barrier in a layer has been checked against a measurement. Forty cases on layers were searched again, from another seed and with twice the effort. In r²SCAN+rVV10, 76 bound states moved by 0.06 eV on average (5% of the binding), and three were lower by 0.2 to 0.9 eV. 126 reactions' tops moved by 0.15 eV (13% of their mean distance from the gas's level): 12 were lower by 0.2 to 1.3 eV, and 14 higher by 0.2 to 1.0. So the fastest rate at 250 °C moved over a hundredfold on 17 of 75 faces. Both searches share their potentials and their rules for sites, and can miss the same path. These are calculated steps on ideal slabs, and no forecast of whether or where a film grows, even where the methods agree. A rule that we built on such steps called 22 of 50 published cases of selective deposition rightly (44%), where always saying “no selectivity” gets 25."], "members": [{"member": "amorphous Si₃N₄ with 4.3 NH₂ and 4.3 NH per nm²", "note": "[C₅H₇O₂]* + RuO₄ → [C₅H₇O₂]O₂RuO₂*, where the inhibitor's group is in square brackets.", "r²SCAN+rVV10": -0.31, "rev-vdW-DF2": -0.2, "optB88-vdW": -0.36, "HSE06-D3(BJ)": -0.25}, {"member": "bare Cu(111)", "note": "RuO₄ → RuO₃* + O*. Somewhere on its path inhibitors have moved across the face, with no barrier calculated for that.", "r²SCAN+rVV10": -3.45, "rev-vdW-DF2": -2.26, "optB88-vdW": -2.44}, {"member": "bare Ru(0001)", "note": "RuO₄ → RuO₃* + O*. Somewhere on its path inhibitors have moved across the face, with no barrier calculated for that.", "r²SCAN+rVV10": -3.28, "rev-vdW-DF2": -2.77, "optB88-vdW": -3.14}]}, {"quantity": "the whole precursor's adsorption energy on the layer with one molecule missing, in eV", "methods_and_checks": ["Plane-wave PAW DFT on slabs in the DFT code. Learned potentials proposed the structures, r²SCAN+rVV10 converged them, and any other method is a single point on those. Energies have no zero-point terms. Each member has the fastest of its searched reactions, by transition-state theory at 250 °C and 10 Pa, so the sort can change along the series. A product can fall back until its by-product leaves, or until a further step uses it up, which is assumed to take a second. An H atom that splits off an arriving molecule on a metal is assumed not to return. The layer is one packing in a small periodic cell, on an ideal slab, and a missing molecule repeats in every cell. A real layer has a range of gaps, and boundaries and dirt, and can spread aside to make room. A co-reactant can also change it, as by hydrolysing a silane's remaining ligands. So these numbers don't say whether a real film grows. No barrier in a layer has been checked against a measurement. Forty cases on layers were searched again, from another seed and with twice the effort. In r²SCAN+rVV10, 76 bound states moved by 0.06 eV on average (5% of the binding), and three were lower by 0.2 to 0.9 eV. 126 reactions' tops moved by 0.15 eV (13% of their mean distance from the gas's level): 12 were lower by 0.2 to 1.3 eV, and 14 higher by 0.2 to 1.0. So the fastest rate at 250 °C moved over a hundredfold on 17 of 75 faces. Both searches share their potentials and their rules for sites, and can miss the same path. These are calculated steps on ideal slabs, and no forecast of whether or where a film grows, even where the methods agree. A rule that we built on such steps called 22 of 50 published cases of selective deposition rightly (44%), where always saying “no selectivity” gets 25."], "members": [{"member": "amorphous Si₃N₄ with 4.3 NH₂ and 4.3 NH per nm²", "r²SCAN+rVV10": -0.63, "rev-vdW-DF2": -0.48, "optB88-vdW": -0.69, "HSE06-D3(BJ)": -0.49}, {"member": "bare Cu(111)", "r²SCAN+rVV10": -4.04, "rev-vdW-DF2": -2.96, "optB88-vdW": -3.13}, {"member": "bare Ru(0001)", "r²SCAN+rVV10": -4.53, "rev-vdW-DF2": -3.9, "optB88-vdW": -4.12}]}, {"quantity": "the energy of the fastest reaction's top on the layer with one molecule missing, from the reactants, in eV", "methods_and_checks": ["Plane-wave PAW DFT on slabs in the DFT code. Learned potentials proposed the structures, r²SCAN+rVV10 converged them, and any other method is a single point on those. Energies have no zero-point terms. Each member has the fastest of its searched reactions, by transition-state theory at 250 °C and 10 Pa, so the sort can change along the series. A product can fall back until its by-product leaves, or until a further step uses it up, which is assumed to take a second. An H atom that splits off an arriving molecule on a metal is assumed not to return. The layer is one packing in a small periodic cell, on an ideal slab, and a missing molecule repeats in every cell. A real layer has a range of gaps, and boundaries and dirt, and can spread aside to make room. A co-reactant can also change it, as by hydrolysing a silane's remaining ligands. So these numbers don't say whether a real film grows. No barrier in a layer has been checked against a measurement. Forty cases on layers were searched again, from another seed and with twice the effort. In r²SCAN+rVV10, 76 bound states moved by 0.06 eV on average (5% of the binding), and three were lower by 0.2 to 0.9 eV. 126 reactions' tops moved by 0.15 eV (13% of their mean distance from the gas's level): 12 were lower by 0.2 to 1.3 eV, and 14 higher by 0.2 to 1.0. So the fastest rate at 250 °C moved over a hundredfold on 17 of 75 faces. Both searches share their potentials and their rules for sites, and can miss the same path. These are calculated steps on ideal slabs, and no forecast of whether or where a film grows, even where the methods agree. A rule that we built on such steps called 22 of 50 published cases of selective deposition rightly (44%), where always saying “no selectivity” gets 25."], "members": [{"member": "amorphous Si₃N₄ with 4.3 NH₂ and 4.3 NH per nm²", "note": "[C₅H₇O₂]* + RuO₄ → [C₅H₇O₂]O₂RuO₂*, where the inhibitor's group is in square brackets.", "r²SCAN+rVV10": -0.27, "rev-vdW-DF2": -0.18, "optB88-vdW": -0.36, "HSE06-D3(BJ)": -0.24}, {"member": "bare Cu(111)", "note": "RuO₄ → RuO₃* + O*.", "r²SCAN+rVV10": -3.4, "rev-vdW-DF2": -2.29, "optB88-vdW": -2.45}, {"member": "bare Ru(0001)", "note": "RuO₄ → its products* (Ru–O parted). It's taken to have no barrier, which DFT didn't test."}]}]}